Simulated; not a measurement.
{"property": "nucleation of a metal on a surface: a small cluster, flat against heaped", "metal": "Fe", "atoms": 4, "substrate": "α-cristobalite SiO₂(101) with 4.9 F per nm²", "series": ["Fe clusters on α-cristobalite SiO₂(101) with 4.9 F per nm², by the number of atoms", "Clusters of 4 atoms on α-cristobalite SiO₂(101) with 4.9 F per nm², by the metal", "Clusters of 4 Fe atoms, by the substrate"], "slab": "The slab was cut from the bulk crystal, with two sheets of tetrahedra. Its lowest layers are held at the bulk's places, and their cut bonds are capped with H. Its top was annealed with the learned potential PET-MAD-S 1.6, and r²SCAN+rVV10 then chose among several forms. Its cell has 104 atoms.", "method": "Plane-wave PAW DFT, with a dipole correction, a 2×2 k-mesh and 0.03 eV of Gaussian smearing, from which the energies are extrapolated to none. r²SCAN+rVV10 (cutoff 570 eV) chose the structures. PBEsol (510 eV) and rev-vdW-DF2 (510 eV) relaxed those again wherever they give a value, with no wider search. All are on r²SCAN+rVV10's lattice. HSE06+D3(BJ) (510 eV) gives single points on r²SCAN+rVV10's structures. In the DFT code each final energy had a search for lower electronic states with collinear spins, which doesn't try every magnetic order. There is no spin–orbit, zero-point or thermal term, and no vibrations were calculated. The free atom is in each method's lowest state, which needn't be the real atom's.", "search": "The learned potentials PET-MAD-S v1.6.0 and PET-OMat-S v1.0.0 (with D3) and a third one relaxed 522 random, grown and altered starts, some of them as deep as the lone adatom, and any that split or came within 4.3 Å of its periodic image was dropped. r²SCAN+rVV10 at 450 eV on a 1×1 k-mesh shifted off Γ began to relax 30 of their low structures, and went on with 9, of which 5 had the full settings. A potential also chose some of the relaxations' steps, but every structure here ends on DFT's own forces (at most 0.06 eV/Å, or 0.08 in the other relaxed methods).", "definitions": "A cluster is heaped if an atom sits on top of others, or stands over 1.2 Å above one and clearly further from the slab, so an upright one counts. Any other is called flat, and can be tilted, puckered or even three-dimensional. Either may be a saddle. One under which a bond of the slab has parted counts apart, as reacted. Reactions, alloying and defects weren't searched for. But for their difference, the energies are of the lower of flat and heaped, and a positive binding is a gain.", "known_errors": "This method missed our own marks against measurements. In r²SCAN+rVV10, dimers' binding on metals had a median error of 47% (0.09 eV; always guessing the measured median gives 34%), too strong in 6 of 14, with the right sign in 10 of 11 changes over 0.1 eV. Lone atoms' binding, nearly all on metals, had a median error of 26% (0.53 eV; always guessing the measured median gives 15%), too strong in 21 of 26, with the right sign in 48 of 62 changes over 0.1 eV. Whether the flat cluster of six is the lower gave the observed wetting in 50 of 59 pairs, and wrongly said 'wets' in 9 and 'does not wet' in 0, while guessing that metals alone are wetted gets 50. No nitride, silica or passivated face was among these. A search of twice the effort from another seed, on 25 random pairs of this sort, ended over 0.1 eV lower for 8 of 129 structures and as much higher for 1 (by at most 1.2 eV, or 11% of that one's binding against free atoms). It found 6 forms that the first hadn't, and missed 3. With a denser mesh (and a metal one layer thicker) or a wider sheet, the binding per atom of 12 clusters of four against free atoms moved by at most 0.09 eV (2%). Heaped less flat moved by at most 0.11 eV (10% of its mean size), but for one case whose new search missed the lowest heap, by 2.0 eV.", "doubts": ["Some of these results are doubtful; see the notes after them."], "energies_eV": {"heaped less flat, for the whole cluster (positive if flat is lower)": {"r²SCAN+rVV10": -1.06, "PBEsol": -1.65, "rev-vdW-DF2": -1.19, "HSE06+D3(BJ)": -0.56}, "binding per atom, against lone adatoms": {"r²SCAN+rVV10": 1.93, "PBEsol": 2.71, "rev-vdW-DF2": 2.21, "HSE06+D3(BJ)": 1.03}, "binding of the last atom, against a lone adatom": {"r²SCAN+rVV10": 3.07, "PBEsol": 3.91, "rev-vdW-DF2": 3.57}, "energy per atom over the bulk metal": {"r²SCAN+rVV10": 2.76, "PBEsol": 2.85, "rev-vdW-DF2": 2.66}, "binding per atom, against free atoms": {"r²SCAN+rVV10": 2.13, "PBEsol": 2.8, "rev-vdW-DF2": 2.37, "HSE06+D3(BJ)": 1.25}, "binding against two clusters, of 2 and 2 atoms": {"r²SCAN+rVV10": 3.26, "PBEsol": 3.9, "rev-vdW-DF2": 3.6, "HSE06+D3(BJ)": 2.42}}, "agreement_on_the_sign": {"heaped less flat, for the whole cluster (positive if flat is lower)": "all 4 methods agree", "binding per atom, against lone adatoms": "all 4 methods agree"}, "reacted_over_the_lowest_intact_in_r²SCAN+rVV10_eV": -0.62, "structures_in_r²SCAN+rVV10": {"surface_cell_ang": [[12.86, 0.0], [-2.05, 12.69]], "flat": {"shape": "planar", "raised_atoms": 0, "distances_between_neighbours_ang": [2.22, 2.24, 2.27, 2.3, 2.49], "each_atom's_nearest_in_the_slab_ang": ["F 2.43", "F 3.76", "O 3.32", "F 2.44"], "heights_over_the_clean_slab's_highest_atom_but_H_ang": [2.13, 1.93, 1.71, 1.42], "largest_move_of_a_slab_atom_but_H_ang": 0.14, "bader_charge_e": 0.15, "atoms'_Hirshfeld_moments_muB": [3.6, 3.5, 3.5, 3.3], "moment_of_the_cell_muB": 14.0, "highest_filled_and_lowest_empty_level_on_the_mesh_from_the_vacuum_eV": [-4.04, -3.29], "binding_within_the_cluster_lifted_off_and_frozen_eV": 6.92, "binding_of_that_frozen_cluster_to_the_slab_eV": 0.52, "distance_to_its_periodic_image_ang": 9.6, "atoms_from_its_middle_ang": ["Fe -1.70 -0.78 0.33", "Fe 0.57 -1.10 0.13", "Fe -0.53 1.12 -0.09", "Fe 1.66 0.76 -0.38"], "nearest_slab_atoms_ang": ["F -2.62 -1.37 -1.84", "F 3.05 1.33 -2.30", "O -1.10 0.21 -3.22"]}, "heaped": {"shape": "three-dimensional", "raised_atoms": 1, "distances_between_neighbours_ang": [2.22, 2.27, 2.28, 2.28, 2.37, 2.41], "each_atom's_nearest_in_the_slab_ang": ["F 4.05", "F 2.16, Si 2.45", "O 2.16", "O 2.03"], "heights_over_the_clean_slab's_highest_atom_but_H_ang": [2.38, 1.06, 0.22, 0.57], "largest_move_of_a_slab_atom_but_H_ang": 1.62, "bader_charge_e": 1.05, "atoms'_Hirshfeld_moments_muB": [3.4, 2.9, 2.8, 2.8], "moment_of_the_cell_muB": 12.0, "highest_filled_and_lowest_empty_level_on_the_mesh_from_the_vacuum_eV": [-4.09, -3.15], "binding_within_the_cluster_lifted_off_and_frozen_eV": 7.54, "binding_of_that_frozen_cluster_to_the_slab_eV": 0.96, "distance_to_its_periodic_image_ang": 10.6, "atoms_from_its_middle_ang": ["Fe 0.61 -0.20 1.32", "Fe -1.40 -0.15 0.00", "Fe 0.56 -0.94 -0.84", "Fe 0.22 1.29 -0.49"], "nearest_slab_atoms_ang": ["O 0.15 1.97 -2.39", "F -2.54 -0.43 -1.81", "O 1.26 -1.50 -2.80", "Si -1.27 0.75 -2.27", "F 2.44 -2.89 -1.08", "Si 2.66 -2.31 -2.53", "F -1.12 -3.44 -1.49", "O -0.81 -0.14 -3.62", "Si 0.07 -1.40 -3.98", "Si 1.15 2.62 -3.47"]}, "reacted": {"shape": "three-dimensional", "distances_between_neighbours_ang": [2.26, 2.3, 2.31, 2.31, 2.34, 2.4], "each_atom's_nearest_in_the_slab_ang": ["F 3.66", "O 2.28, Si 2.61", "F 2.20", "F 1.77"], "heights_over_the_clean_slab's_highest_atom_but_H_ang": [2.2, 0.19, 0.36, 0.45], "slab_bonds_parted": {"F–Si": 1}, "largest_move_of_a_slab_atom_but_H_ang": 2.62, "bader_charge_e": 1.19, "atoms'_Hirshfeld_moments_muB": [3.5, 2.9, 2.8, 2.7], "moment_of_the_cell_muB": 12.0, "highest_filled_and_lowest_empty_level_on_the_mesh_from_the_vacuum_eV": [-4.54, -3.46], "distance_to_its_periodic_image_ang": 10.6, "atoms_from_its_middle_ang": ["Fe 0.10 -0.25 1.40", "Fe -0.24 -1.24 -0.61", "Fe 1.21 0.58 -0.44", "Fe -1.07 0.91 -0.35"], "nearest_slab_atoms_ang": ["F -2.62 1.72 -0.05", "F 3.09 1.63 -0.87", "O -0.60 -2.90 -2.13", "Si -0.38 0.52 -2.54", "O 0.59 -0.76 -3.09", "Si 0.39 -2.32 -3.33", "O -1.86 0.13 -3.25", "Si 3.44 2.27 -2.31"]}}, "states_in_HSE06+D3(BJ)": {"flat": {"moment_of_the_cell_muB": 14.0, "highest_filled_and_lowest_empty_level_on_the_mesh_from_the_vacuum_eV": [-4.32, -2.57]}, "heaped": {"moment_of_the_cell_muB": 12.0, "highest_filled_and_lowest_empty_level_on_the_mesh_from_the_vacuum_eV": [-4.41, -2.78]}, "clean slab": {"band_edges_from_the_vacuum_on_a_2x2_mesh_through_Gamma_eV": [-10.29, -2.06]}, "D3's_part_of_heaped_less_flat_which_can_jump_with_coordination_eV": -0.26}, "lone_adatom": {"binding_against_the_free_atom_eV": {"r²SCAN+rVV10": 0.19, "PBEsol": 0.09, "rev-vdW-DF2": 0.16, "HSE06+D3(BJ)": 0.22}, "in_r²SCAN+rVV10": {"each_atom's_nearest_in_the_slab_ang": ["F 2.97"], "heights_over_the_clean_slab's_highest_atom_but_H_ang": [1.35], "largest_move_of_a_slab_atom_but_H_ang": 0.04, "bader_charge_e": 0.09, "atoms'_Hirshfeld_moments_muB": [4.0], "moment_of_the_cell_muB": 4.0, "highest_filled_and_lowest_empty_level_on_the_mesh_from_the_vacuum_eV": [-4.61, -3.46]}}, "free_atom's_unpaired_electrons": {"r²SCAN+rVV10": 4.0, "PBEsol": 4.0, "rev-vdW-DF2": 4.0, "HSE06+D3(BJ)": 4.0}, "bulk_metal_cohesive_energy_eV": {"r²SCAN+rVV10": 4.88, "PBEsol": 5.66, "rev-vdW-DF2": 5.03}, "clean_slab_in_r²SCAN+rVV10": {"band_edges_from_the_vacuum_on_a_2x2_mesh_through_Gamma_eV": [-9.39, -2.32]}, "other_runs": "Those of the lone adatom, the clean slab and the other references are in this pair's record of two atoms, and each smaller cluster's in its own.", "notes_on_the_results": {"doubts": ["With 2, 3 and 4 Fe a reacted structure lies lower in r²SCAN+rVV10, so the intact ones that the energies use are only metastable."]}, "run_times": ["relaxations with a learned potential, and not DFT, 5 runs (108 atoms): 1 to 24 s each on one shared H100.", "search for a cluster's structures on the learned potential PET-MAD-S v1.6.0 (108 atoms): 1,078 s on 8 vCPUs (AMD EPYC).", "search for a cluster's structures on the learned potential PET-OMat-S v1.0.0 (108 atoms): 576 s on 8 vCPUs (AMD EPYC).", "r²SCAN+rVV10 points of a first look at a cluster, in the DFT code, 12 runs (108 atoms): 112 to 504 s each on 8 vCPUs (AMD EPYC, Intel Xeon).", "r²SCAN+rVV10 points of a first look at a cluster (first steps chosen on PET-MAD-S v1.6.0, corrected to them), in the DFT code, 8 runs (108 atoms): 169 to 328 s each on 8 vCPUs (AMD EPYC, Intel Xeon).", "r²SCAN+rVV10 points of a first look at a cluster (first steps chosen on PET-OMat-S v1.0.0, corrected to them), in the DFT code, 10 runs (108 atoms): 210 to 993 s each on 8 vCPUs (AMD EPYC, Intel Xeon).", "r²SCAN+rVV10 points that relax a cluster, in the DFT code, 9 runs (108 atoms): 188 to 1,123 s each on 8 vCPUs (AMD EPYC, Intel Xeon).", "r²SCAN+rVV10 points that relax a cluster, with the search for lower states, in the DFT code, 5 runs (108 atoms): 589 to 2,013 s each on 16 vCPUs (AMD EPYC, Intel Xeon).", "search for a cluster's structures at the lone adatom's depth, on the learned potential PET-MAD-S v1.6.0 (108 atoms): 172 s on 16 vCPUs (Intel Xeon).", "search for a cluster's structures at the lone adatom's depth, on the learned potential PET-OMat-S v1.0.0 (108 atoms): 154 s on 16 vCPUs (AMD EPYC).", "PBEsol points that relax a cluster, with the search for lower states, in the DFT code, 2 runs (108 atoms): 433 to 633 s each on 16 vCPUs (AMD EPYC).", "rev-vdW-DF2 points that relax a cluster, with the search for lower states, in the DFT code, 2 runs (108 atoms): 349 to 612 s each on 16 vCPUs (AMD EPYC, Intel Xeon).", "HSE06+D3(BJ) single point of a cluster on its slab, with the search for lower states, in the DFT code, 2 runs (108 atoms): 11,000 to 13,487 s each on 32 vCPUs (AMD EPYC 9755, Intel Xeon).", "r²SCAN+rVV10 single points of a cluster lifted off its slab, with the search for lower states, in the DFT code, 2 runs (4 atoms): 463 to 630 s each on 8 vCPUs (AMD EPYC 9755)."]}